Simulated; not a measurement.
{"subject": "Diffusion of Zr along the Σ11 (113)[1-10] symmetric tilt boundary of Rh (fcc)", "series": ["Solutes and the host's own atoms diffusing along the Σ11 (113)[1-10] symmetric tilt boundary of Rh (fcc), in which the moving element changes", "Diffusion of Zr along grain boundaries of Rh (fcc), in which the boundary changes", "Diffusion of Zr along the Σ11 (113)[1-10] symmetric tilt boundary of metals, in which the host changes"], "method": "Plane-wave PAW r²SCAN, at a cutoff of 450 eV, with no spin–orbit coupling, zero-point energy, tunnelling or entropy. The periodic cell has 168 sites and one defect, 8.9 Å from its images. Its size is fixed, as are the atoms at its second boundary, 13.9 Å away. The perfect crystal's cell has 108 sites, and meshes that are about as dense. A learned potential proposed the defect's forms and the hops between them, some of several atoms at once, within about 4.5 Å of the boundary. An optimiser of ours then relaxed on r²SCAN's forces the forms that might be lowest, and the forms and saddles of the lowest routes, aiming at 0.03 eV/Å, on 5 k-points and with a Gaussian smearing of 0.25 eV. Those runs had no spin. It passed by those of the host's hops that the potential, corrected by the case's DFT results, put about 0.3 eV or more under their route's top. Hops in which atoms pass from site to site in a ring round the cell were left out. Each relaxed hop was traced from end to end, in steps that move no atom by more than about 1 Å, so a short one may have no points but its ends and its top. No frequencies were calculated. Each energy is a single point on 24 k-points, with a search for lower electronic states, extrapolated from a smearing of 0.15 eV. There the program solves a few k-points and interpolates to the rest, and the search's trials take a coarser mesh. The other methods are such single points on r²SCAN's deciding structures, on 24 k-points, scaled to their own volume of Rh: PBEsol (360 eV, lengths × 0.9943) and RPBE (360 eV, lengths × 1.0142). Lengths, charges and moments are r²SCAN's. A route is a chain of hops that carries Zr on without end, at least partly along the named direction, and its migration barrier is its highest point over that defect's lowest form. A guest and its vacancy or extra atom travel together, within about half the cell's width, so routes on which they part are left out. Each activation energy counts from the lowest state in its own cell, so where the boundary binds the mover it can have a higher one than the crystal and still carry more. An activation energy adds the cost of forming that defect from the lowest state of Zr in the same cell, with the host's atoms taken from or given to the perfect crystal.", "known_errors": "In random cases without a gap, a second search, twice as hard and on another potential, changed the easiest direction's value by 0.03 eV on average (2% of the mean value), and by over 0.1 eV in 4 of 32, and the other direction's by 0.02 eV on average (1% of the mean value), and by over 0.1 eV in 3 of 32. In tests, mostly of metals' grain boundaries, a new search in a cell of about twice the area changed the easiest direction's value by 0.15 eV on average (8% of the mean value), and by over 0.1 eV in 7 of 12, and the other direction's by 0.13 eV on average (6% of the mean value), and by over 0.1 eV in 3 of 11. One ordered boundary or interface at 0 K isn't a real one, which is more disordered and has many routes.", "lab_check": "This sort missed its lab check, of activation energies in metals. Differences between guests in one metal were off by 0.41 eV, or 148% of their measured size. Differences between metals' self-diffusion were off by 0.50 eV, or 54% of their measured size. Most guests' measurements are of the triple product, which includes segregation, and were compared with the route's top over the guest in the perfect crystal. The median of three of our higher-energy boundaries stood for a polycrystal. Each was taken in its easiest direction, though a real polycrystal needs the harder ones too.", "clean_boundary": {"method": "r²SCAN", "crystal": "fcc", "sigma": 11, "disorientation_deg": 50.48, "energy_J_m2": 0.515, "excess_volume_A": 0.12, "work_of_separation_J_m2": 4.86, "roomiest_hole_radius_A": 2.05, "roomiest_hole_radius_in_the_bulk_A": 1.9, "repeat_in_coincidence_cells": 1, "found_by": "A search of 3,020 trials on interatomic potentials, ranked by the learned PET-MAD, varied the grains' slide, the boundary's number of atoms and its repeat, at the crystal's composition. r²SCAN relaxed the lowest candidates, and this is the lowest of those that ended soundly, or the simplest that ties with it."}, "in_the_perfect_crystal": [{"defect": "Zr on a site", "searched": {"PET-MAD": {"starts": 5, "forms": 1}, "r²SCAN": {"forms": 1}}, "forms": [{"form": "A", "Zr": {"neighbours_A": {"Rh": [2.72, 2.72, 2.72, 2.72, 2.72, 2.72, 2.72, 2.72, 2.72, 2.72, 2.72, 2.72]}, "next_atom_beyond_those_A": 3.79, "Voronoi_volume_A3": 14.2, "from_the_nearest_Rh_site_A": 0.0, "Bader_charge_e": 1.73}, "over_the_lowest_form_eV": {"r²SCAN": 0.0}}], "lowest_form_over_the_lowest_state_of_Zr_here_eV": {"r²SCAN": 0.0, "PBEsol": 0.0, "RPBE": 0.0}}, {"defect": "Zr in place of Rh, with one Rh vacancy", "searched": {"PET-MAD": {"starts": 20, "forms": 4, "paths": 9}, "r²SCAN": {"forms": 3, "paths": 2, "further_tops_looked_at": 1}}, "forms": [{"form": "A", "Zr": {"neighbours_A": {"Rh": [2.7, 2.7, 2.7, 2.7, 2.72, 2.72, 2.74, 2.74, 2.74, 2.74, 2.75, 2.78]}, "next_atom_beyond_those_A": 3.75, "Voronoi_volume_A3": 14.4, "from_the_nearest_Rh_site_A": 0.06, "Bader_charge_e": 1.74}, "emptiest_Rh_site_before_it_was_emptied": {"neighbours_A": {"Rh": [2.69, 2.69, 2.69, 2.69, 2.69, 2.69, 2.69, 2.69, 2.69, 2.69, 2.69, 2.69]}, "next_atom_beyond_those_A": 3.8, "Voronoi_volume_A3": 13.7}, "nearest_atom_to_that_site_now_A": 2.57, "Zr_to_that_A": 5.32, "over_the_lowest_form_eV": {"r²SCAN": 0.0}}, {"form": "B", "Zr": {"neighbours_A": {"Rh": [2.65, 2.65, 2.65, 2.65, 2.72, 2.72, 2.79, 2.79, 2.8, 2.8, 2.86]}, "next_atom_beyond_those_A": 3.62, "Voronoi_volume_A3": 15.7, "from_the_nearest_Rh_site_A": 0.19, "Bader_charge_e": 1.74}, "emptiest_Rh_site_before_it_was_emptied": {"neighbours_A": {"Rh": [2.69, 2.69, 2.69, 2.69, 2.69, 2.69, 2.69, 2.69, 2.69, 2.69, 2.69, 2.69]}, "next_atom_beyond_those_A": 3.8, "Voronoi_volume_A3": 13.7}, "nearest_atom_to_that_site_now_A": 2.5, "Zr_to_that_A": 2.5, "over_the_lowest_form_eV": {"r²SCAN": 0.0}}, {"form": "C", "Zr": {"neighbours_A": {"Rh": [2.71, 2.72, 2.72, 2.72, 2.72, 2.72, 2.72, 2.72, 2.72, 2.72, 2.74, 2.74]}, "next_atom_beyond_those_A": 3.78, "Voronoi_volume_A3": 14.3, "from_the_nearest_Rh_site_A": 0.01, "Bader_charge_e": 1.73}, "emptiest_Rh_site_before_it_was_emptied": {"neighbours_A": {"Rh": [2.69, 2.69, 2.69, 2.69, 2.69, 2.69, 2.69, 2.69, 2.69, 2.69, 2.69, 2.69]}, "next_atom_beyond_those_A": 3.8, "Voronoi_volume_A3": 13.7}, "nearest_atom_to_that_site_now_A": 2.63, "Zr_to_that_A": 4.65, "over_the_lowest_form_eV": {"r²SCAN": 0.2}}], "lowest_form_over_the_lowest_state_of_Zr_here_eV": {"r²SCAN": 1.65, "PBEsol": 1.87, "RPBE": 1.56}, "main_hops": [{"hop": 1, "between_forms": ["B", "B"], "atoms_that_move_A": [["Zr", 2.32]], "Zr_at_the_top": {"neighbours_A": {"Rh": [2.49, 2.49, 2.49, 2.49]}, "next_atom_beyond_those_A": 2.96, "Voronoi_volume_A3": 17.7, "Bader_charge_e": 1.75}, "top_over_its_two_ends_eV": {"r²SCAN": [0.96, 0.96]}, "top_over_the_lowest_form_eV": {"r²SCAN": 0.97}}, {"hop": 2, "between_forms": ["B", "C"], "atoms_that_move_A": [["Rh", 2.59]], "Rh_at_the_top": {"neighbours_A": {"Rh": [2.46, 2.46, 2.47, 2.48]}, "next_atom_beyond_those_A": 2.86, "Voronoi_volume_A3": 17.2, "Bader_charge_e": 0.02}, "top_over_its_two_ends_eV": {"r²SCAN": [1.81, 1.61]}, "top_over_the_lowest_form_eV": {"r²SCAN": 1.81}}], "lowest_route_in_any_direction": {"hops_in_a_repeat": 7, "repeat_A": 2.69, "highest_hop": 2, "migration_barrier_eV": {"r²SCAN": 1.81, "PBEsol": 1.94, "RPBE": 1.67}}}, {"defect": "Zr as an interstitial, or on a site beside an interstitial Rh atom", "not_calculated": "The learned potential put this defect's forms, and any routes that it found, over 1 eV above another's."}], "at_the_boundary": [{"defect": "Zr on a site", "searched": {"PET-MAD": {"starts": 20, "forms": 4}, "r²SCAN": {"forms": 2}}, "forms": [{"form": "A", "Zr": {"height_A": 0.0, "neighbours_A": {"Rh": [2.71, 2.71, 2.74, 2.74, 2.74, 2.74, 2.74, 2.74, 2.83, 2.83, 2.83, 2.83]}, "next_atom_beyond_those_A": 3.76, "Voronoi_volume_A3": 15.1, "from_the_nearest_Rh_site_A": 0.08, "Bader_charge_e": 1.75}, "over_the_lowest_form_eV": {"r²SCAN": 0.0}}], "lowest_form_over_the_lowest_state_of_Zr_here_eV": {"r²SCAN": 0.0, "PBEsol": 0.0, "RPBE": 0.0}}, {"defect": "Zr in place of Rh, with one Rh vacancy", "searched": {"PET-MAD": {"starts": 103, "forms": 76, "paths": 285}, "r²SCAN": {"forms": 17, "paths": 15, "further_tops_looked_at": 11}}, "forms": [{"form": "A", "Zr": {"height_A": 0.47, "neighbours_A": {"Rh": [2.58, 2.65, 2.65, 2.81, 2.81, 2.96, 2.96, 3.06, 3.17, 3.17]}, "next_atom_beyond_those_A": 3.31, "Voronoi_volume_A3": 18.3, "from_the_nearest_Rh_site_A": 0.8, "Bader_charge_e": 1.82}, "emptiest_Rh_site_before_it_was_emptied": {"height_A": 1.27, "neighbours_A": {"Rh": [2.53, 2.65, 2.65, 2.65, 2.65, 2.66, 2.69, 2.69, 2.74, 2.74, 2.74]}, "next_atom_beyond_those_A": 3.69, "Voronoi_volume_A3": 14.1}, "nearest_atom_to_that_site_now_A": 1.74, "Zr_to_that_A": 1.74, "over_the_lowest_form_eV": {"r²SCAN": 0.0}}, {"form": "B", "Zr": {"height_A": 1.19, "neighbours_A": {"Rh": [2.53, 2.62, 2.64, 2.68, 2.7, 2.76, 2.82, 2.84, 2.87, 2.95]}, "next_atom_beyond_those_A": 3.33, "Voronoi_volume_A3": 16.4, "from_the_nearest_Rh_site_A": 0.28, "Bader_charge_e": 1.74}, "emptiest_Rh_site_before_it_was_emptied": {"height_A": 1.27, "neighbours_A": {"Rh": [2.53, 2.65, 2.65, 2.65, 2.65, 2.66, 2.69, 2.69, 2.74, 2.74, 2.74]}, "next_atom_beyond_those_A": 3.69, "Voronoi_volume_A3": 14.1}, "nearest_atom_to_that_site_now_A": 2.4, "Zr_to_that_A": 2.42, "over_the_lowest_form_eV": {"r²SCAN": 0.67}}, {"form": "C", "Zr": {"height_A": 0.14, "neighbours_A": {"Rh": [2.63, 2.67, 2.69, 2.73, 2.75, 2.8, 2.82, 2.83, 2.85, 2.87, 2.94]}, "next_atom_beyond_those_A": 3.53, "Voronoi_volume_A3": 16.5, "from_the_nearest_Rh_site_A": 0.22, "Bader_charge_e": 1.75}, "emptiest_Rh_site_before_it_was_emptied": {"height_A": 2.33, "neighbours_A": {"Rh": [2.65, 2.65, 2.66, 2.69, 2.69, 2.7, 2.7, 2.7, 2.71, 2.71, 2.72, 2.72]}, "next_atom_beyond_those_A": 3.78, "Voronoi_volume_A3": 13.8}, "nearest_atom_to_that_site_now_A": 2.52, "Zr_to_that_A": 2.53, "over_the_lowest_form_eV": {"r²SCAN": 0.89}}, {"form": "D", "Zr": {"height_A": 1.17, "neighbours_A": {"Rh": [2.52, 2.71, 2.71, 2.72, 2.72, 2.73, 2.73, 2.74, 2.75, 2.76, 2.76]}, "next_atom_beyond_those_A": 3.61, "Voronoi_volume_A3": 14.7, "from_the_nearest_Rh_site_A": 0.09, "Bader_charge_e": 1.71}, "emptiest_Rh_site_before_it_was_emptied": {"height_A": 1.27, "neighbours_A": {"Rh": [2.53, 2.65, 2.65, 2.65, 2.65, 2.66, 2.69, 2.69, 2.74, 2.74, 2.74]}, "next_atom_beyond_those_A": 3.69, "Voronoi_volume_A3": 14.1}, "nearest_atom_to_that_site_now_A": 2.4, "Zr_to_that_A": 3.64, "over_the_lowest_form_eV": {"r²SCAN": 0.95}}, {"form": "E", "Zr": {"height_A": 2.28, "neighbours_A": {"Rh": [2.68, 2.69, 2.7, 2.72, 2.73, 2.73, 2.74, 2.74, 2.74, 2.75, 2.76, 2.77]}, "next_atom_beyond_those_A": 3.75, "Voronoi_volume_A3": 14.4, "from_the_nearest_Rh_site_A": 0.04, "Bader_charge_e": 1.72}, "emptiest_Rh_site_before_it_was_emptied": {"height_A": 1.27, "neighbours_A": {"Rh": [2.53, 2.65, 2.65, 2.65, 2.65, 2.66, 2.69, 2.69, 2.74, 2.74, 2.74]}, "next_atom_beyond_those_A": 3.69, "Voronoi_volume_A3": 14.1}, "nearest_atom_to_that_site_now_A": 2.37, "Zr_to_that_A": 4.3, "over_the_lowest_form_eV": {"r²SCAN": 1.1}}, {"form": "F", "Zr": {"height_A": 2.15, "neighbours_A": {"Rh": [2.64, 2.64, 2.67, 2.67, 2.69, 2.74, 2.78, 2.8, 2.82, 2.84, 2.89]}, "next_atom_beyond_those_A": 3.6, "Voronoi_volume_A3": 16.0, "from_the_nearest_Rh_site_A": 0.2, "Bader_charge_e": 1.73}, "emptiest_Rh_site_before_it_was_emptied": {"height_A": 0.0, "neighbours_A": {"Rh": [2.69, 2.69, 2.72, 2.72, 2.72, 2.72, 2.74, 2.74, 2.74, 2.74, 2.74, 2.74]}, "next_atom_beyond_those_A": 3.84, "Voronoi_volume_A3": 14.5}, "nearest_atom_to_that_site_now_A": 2.51, "Zr_to_that_A": 2.51, "over_the_lowest_form_eV": {"r²SCAN": 1.16}}], "lowest_form_over_the_lowest_state_of_Zr_here_eV": {"r²SCAN": 0.78, "PBEsol": 0.91, "RPBE": 0.77}, "main_hops": [{"hop": 1, "between_forms": ["B", "B"], "atoms_that_move_A": [["Zr", 2.15]], "Zr_at_the_top": {"height_A": 1.08, "neighbours_A": {"Rh": [2.5, 2.54, 2.56, 2.66, 2.66, 2.92, 2.92, 3.0, 3.0]}, "next_atom_beyond_those_A": 3.54, "Voronoi_volume_A3": 17.4, "Bader_charge_e": 1.76}, "top_over_its_two_ends_eV": {"r²SCAN": [0.37, 0.37]}, "top_over_the_lowest_form_eV": {"r²SCAN": 1.04}}, {"hop": 2, "between_forms": ["A", "D"], "atoms_that_move_A": [["Rh", 2.6]], "Rh_at_the_top": {"height_A": 1.15, "neighbours_A": {"Rh": [2.47, 2.54, 2.59, 2.78, 2.79, 2.83], "Zr": [2.49]}, "next_atom_beyond_those_A": 3.12, "Voronoi_volume_A3": 16.8, "Bader_charge_e": -0.17}, "top_over_its_two_ends_eV": {"r²SCAN": [1.65, 0.69]}, "top_over_the_lowest_form_eV": {"r²SCAN": 1.65}}, {"hop": 3, "between_forms": ["C", "F"], "atoms_that_move_A": [["Zr", 2.32]], "Zr_at_the_top": {"height_A": 1.17, "neighbours_A": {"Rh": [2.48, 2.48, 2.53, 2.55]}, "next_atom_beyond_those_A": 2.84, "Voronoi_volume_A3": 18.4, "Bader_charge_e": 1.75}, "top_over_its_two_ends_eV": {"r²SCAN": [1.06, 0.78]}, "top_over_the_lowest_form_eV": {"r²SCAN": 1.94}}, {"hop": 4, "between_forms": ["one that isn't listed", "C"], "atoms_that_move_A": [["Rh", 2.49]], "Rh_at_the_top": {"height_A": 1.73, "neighbours_A": {"Rh": [2.46, 2.48, 2.51, 2.52, 2.91, 2.93, 3.03], "Zr": [2.78]}, "next_atom_beyond_those_A": 3.41, "Voronoi_volume_A3": 17.2, "Bader_charge_e": -0.09}, "top_over_the_lowest_form_eV": {"r²SCAN": 2.36}}, {"hop": 5, "between_forms": ["B", "one that isn't listed"], "atoms_that_move_A": [["Rh", 2.66]], "Rh_at_the_top": {"height_A": 0.73, "neighbours_A": {"Rh": [2.4, 2.43, 2.45, 2.6, 2.8, 2.8, 2.83]}, "next_atom_beyond_those_A": 3.32, "Voronoi_volume_A3": 17.3, "Bader_charge_e": -0.01}, "top_over_the_lowest_form_eV": {"r²SCAN": 2.38}}, {"hop": 6, "between_forms": ["one that isn't listed", "one that isn't listed"], "atoms_that_move_A": [["Rh", 2.54]], "Rh_at_the_top": {"height_A": 1.72, "neighbours_A": {"Rh": [2.48, 2.49, 2.5, 2.52, 2.82, 2.86, 2.88, 2.94, 3.02]}, "next_atom_beyond_those_A": 3.42, "Voronoi_volume_A3": 16.9, "Bader_charge_e": 0.04}, "top_over_the_lowest_form_eV": {"r²SCAN": 2.38}}, {"hop": 7, "between_forms": ["E", "F"], "atoms_that_move_A": [["Rh", 2.71]], "Rh_at_the_top": {"height_A": 0.67, "neighbours_A": {"Rh": [2.36, 2.48, 2.48]}, "next_atom_beyond_those_A": 2.81, "Voronoi_volume_A3": 18.1, "Bader_charge_e": 0.03}, "top_over_its_two_ends_eV": {"r²SCAN": [1.28, 1.23]}, "top_over_the_lowest_form_eV": {"r²SCAN": 2.39}}], "lowest_route_along_[1-10]": {"hops_in_a_repeat": 5, "repeat_A": {"[1-10]": 2.69, "[33-2]": 0.0}, "highest_hop": 2, "migration_barrier_eV": {"r²SCAN": 1.65, "PBEsol": 1.75, "RPBE": 1.47}}, "lowest_route_along_[33-2]": {"hops_in_a_repeat": 16, "repeat_A": {"[1-10]": 1.34, "[33-2]": 4.46}, "highest_hop": 7, "migration_barrier_eV": {"r²SCAN": 2.39, "PBEsol": 2.57, "RPBE": 2.17}}}, {"defect": "Zr as an interstitial, or on a site beside an interstitial Rh atom", "not_calculated": "The learned potential put this defect's forms, and any routes that it found, over 1 eV above another's."}], "result": {"in the perfect crystal": {"carried_in_r²SCAN_by": "Zr in place of Rh, with one Rh vacancy", "activation_energy_eV": {"r²SCAN": 3.46, "PBEsol": 3.8, "RPBE": 3.23}}, "along [1-10]": {"carried_in_r²SCAN_by": "Zr in place of Rh, with one Rh vacancy", "activation_energy_eV": {"r²SCAN": 2.43, "PBEsol": 2.66, "RPBE": 2.25}}, "along [33-2]": {"carried_in_r²SCAN_by": "Zr in place of Rh, with one Rh vacancy", "activation_energy_eV": {"r²SCAN": 3.17, "PBEsol": 3.49, "RPBE": 2.94}}, "segregation_energy_eV_negative_if_bound": {"r²SCAN": -0.28, "PBEsol": -0.32, "RPBE": -0.26}, "easiest_top_over_the_lowest_state_in_the_perfect_crystal_eV": {"r²SCAN": 2.15, "PBEsol": 2.35, "RPBE": 1.99}, "easiest_direction_less_the_perfect_crystal_eV": {"r²SCAN": -1.04, "PBEsol": -1.14, "RPBE": -0.98}, "agreement": "The methods agree on the sign. In r²SCAN, PBEsol and RPBE the activation energy is lower along the boundary. They span 0.16 eV, or 14% of the largest.", "with_the_segregation_energy_counted": {"about": "That difference plus the segregation energy is the change in the activation energy of the flux of Zr, while it's dilute and in equilibrium with the perfect crystal. A strongly bound one soon fills its sites, and then gains less.", "easiest_direction_less_the_perfect_crystal_eV": {"r²SCAN": -1.32, "PBEsol": -1.45, "RPBE": -1.24}, "agreement": "The methods agree on the sign. In r²SCAN, PBEsol and RPBE that flux has a lower activation energy along the boundary. They span 0.21 eV, or 14% of the largest."}, "log10_rates": {"about": "The common logarithm of (kT/h) exp(−E/kT), per second, with that activation energy as E. The prefactor is assumed, and entropies and correlation are left out, so it may be off by a few powers of ten.", "at_100_C": {"easiest direction": {"r²SCAN": -19.9, "PBEsol": -23.0, "RPBE": -17.5, "spread": 5.5}, "perfect crystal": {"r²SCAN": -33.8, "PBEsol": -38.4, "RPBE": -30.7, "spread": 7.7}}, "at_400_C": {"easiest direction": {"r²SCAN": -5.0, "PBEsol": -6.8, "RPBE": -3.7, "spread": 3.1}, "perfect crystal": {"r²SCAN": -12.8, "PBEsol": -15.3, "RPBE": -11.0, "spread": 4.3}}}}, "structures": {"of": "Zr in place of Rh, with one Rh vacancy, at the boundary, relaxed in r²SCAN", "cell_A": [[9.4061, 4.4566, 0.0], [0.0, 8.9132, 0.0], [0.0, 0.0, 27.7499]], "boundary_at_z_A": 13.87, "symbols": "Rh Rh Rh Rh Rh Rh Rh Rh Rh Rh Rh Rh Rh Rh Rh Rh Rh Rh Rh Rh Rh Rh Rh Rh Rh Rh Rh Rh Rh Rh Rh Rh Rh Rh Rh Rh Rh Rh Rh Rh Rh Rh Rh Rh Rh Rh Rh Rh Rh Rh Rh Rh Rh Rh Rh Rh Rh Rh Rh Rh Rh Rh Rh Rh Rh Rh Rh Rh Rh Rh Rh Rh Rh Rh Rh Rh Rh Rh Rh Rh Rh Rh Rh Rh Rh Rh Rh Rh Rh Rh Rh Rh Rh Rh Rh Rh Rh Rh Rh Rh Rh Rh Rh Rh Rh Rh Rh Rh Rh Rh Rh Rh Rh Rh Rh Rh Rh Rh Rh Rh Rh Rh Rh Rh Rh Rh Rh Rh Rh Rh Rh Rh Rh Rh Rh Rh Rh Rh Rh Rh Rh Rh Rh Rh Rh Rh Rh Rh Rh Rh Rh Rh Rh Rh Rh Rh Rh Rh Rh Rh Rh Rh Rh Rh Rh Rh Zr", "lowest_form_A": [[1.34, 3.24, 0.0], [2.69, 1.21, 1.27], [2.69, 1.21, 26.48], [2.69, 7.7, 0.0], [4.03, 5.67, 1.27], [4.03, 5.67, 26.48], [4.03, 12.15, 0.0], [5.38, 10.12, 1.27], [5.38, 10.12, 26.48], [5.38, 7.7, 0.0], [6.72, 5.67, 1.27], [6.72, 5.67, 26.48], [6.72, 12.15, 0.0], [8.06, 10.12, 1.27], [8.06, 10.12, 26.48], [8.06, 7.7, 0.0], [9.41, 5.67, 1.27], [9.41, 5.67, 26.48], [9.41, 12.15, 0.0], [10.75, 10.12, 1.27], [10.75, 10.12, 26.48], [2.69, 3.65, 2.33], [1.34, 1.63, 3.51], [1.34, 4.05, 4.65], [2.68, 2.03, 5.8], [1.34, 0.01, 6.95], [1.34, 2.44, 8.11], [2.68, 0.42, 9.24], [2.66, 2.84, 10.41], [1.34, 0.86, 11.6], [2.77, 1.16, 13.88], [1.34, 0.86, 16.16], [2.66, 2.84, 17.35], [2.68, 0.41, 18.51], [1.34, 2.44, 19.65], [1.34, 0.0, 20.8], [2.68, 2.03, 21.96], [1.34, 4.05, 23.1], [1.34, 1.63, 24.24], [2.69, 3.65, 25.42], [4.03, 8.11, 2.33], [2.69, 6.08, 3.51], [2.69, 8.51, 4.65], [4.03, 6.48, 5.8], [2.68, 4.46, 6.95], [2.69, 6.89, 8.09], [4.02, 4.87, 9.24], [4.03, 7.3, 10.36], [2.66, 5.25, 11.57], [2.7, 7.72, 12.59], [4.01, 5.66, 13.88], [2.7, 7.72, 15.16], [2.66, 5.23, 16.17], [4.03, 7.28, 17.38], [4.03, 4.86, 18.51], [2.69, 6.89, 19.66], [2.68, 4.46, 20.8], [4.03, 6.48, 21.95], [2.69, 8.51, 23.1], [2.69, 6.08, 24.24], [4.03, 8.1, 25.42], [5.37, 12.56, 2.33], [4.03, 10.54, 3.51], [4.03, 12.97, 4.65], [5.37, 10.94, 5.8], [4.03, 8.92, 6.94], [4.03, 11.35, 8.09], [5.37, 9.32, 9.24], [5.37, 11.76, 10.37], [4.02, 9.74, 11.54], [4.03, 12.14, 12.61], [5.4, 10.14, 13.88], [3.99, 12.15, 15.14], [4.02, 9.74, 16.21], [5.37, 11.75, 17.38], [5.37, 9.31, 18.51], [4.03, 11.35, 19.65], [4.03, 8.91, 20.81], [5.36, 10.94, 21.94], [4.03, 12.97, 23.1], [4.03, 10.54, 24.24], [5.37, 12.56, 25.42], [6.72, 8.11, 2.33], [5.38, 6.09, 3.51], [5.37, 8.51, 4.65], [6.72, 6.49, 5.8], [5.37, 4.46, 6.94], [5.37, 6.89, 8.08], [6.72, 4.86, 9.24], [6.72, 7.3, 10.37], [5.36, 5.27, 11.55], [5.35, 7.71, 12.61], [6.68, 5.68, 13.88], [5.37, 7.71, 15.14], [5.36, 5.27, 16.19], [6.72, 7.29, 17.38], [6.72, 4.85, 18.51], [5.38, 6.89, 19.66], [5.37, 4.46, 20.8], [6.72, 6.48, 21.94], [5.37, 8.51, 23.1], [5.38, 6.08, 24.24], [6.72, 8.11, 25.42], [8.06, 12.56, 2.33], [6.72, 10.54, 3.51], [6.72, 12.97, 4.65], [8.06, 10.94, 5.8], [6.72, 8.92, 6.94], [6.72, 11.34, 8.08], [8.07, 9.32, 9.24], [8.06, 11.76, 10.36], [6.73, 9.73, 11.55], [6.74, 12.17, 12.61], [8.07, 10.12, 13.88], [6.72, 12.17, 15.14], [6.73, 9.72, 16.19], [8.06, 11.74, 17.38], [8.06, 9.32, 18.51], [6.72, 11.34, 19.66], [6.72, 8.91, 20.8], [8.06, 10.94, 21.95], [6.72, 12.97, 23.1], [6.72, 10.54, 24.24], [8.06, 12.56, 25.42], [9.4, 8.11, 2.33], [8.06, 6.09, 3.51], [8.06, 8.51, 4.65], [9.41, 6.49, 5.8], [8.07, 4.46, 6.94], [8.06, 6.89, 8.09], [9.41, 4.88, 9.24], [9.43, 7.3, 10.41], [8.07, 5.28, 11.54], [8.06, 7.68, 12.61], [9.32, 5.62, 13.88], [8.1, 7.69, 15.14], [8.07, 5.29, 16.21], [9.43, 7.3, 17.35], [9.41, 4.87, 18.51], [8.07, 6.89, 19.65], [8.06, 4.46, 20.81], [9.41, 6.48, 21.96], [8.06, 8.51, 23.1], [8.06, 6.08, 24.24], [9.4, 8.1, 25.42], [10.75, 12.56, 2.33], [9.4, 10.54, 3.51], [9.4, 12.97, 4.65], [10.75, 10.94, 5.8], [9.41, 8.92, 6.95], [9.41, 11.35, 8.09], [10.75, 9.32, 9.26], [10.75, 11.74, 10.38], [9.43, 9.7, 11.57], [9.39, 12.18, 12.59], [10.75, 10.33, 13.88], [9.38, 12.18, 15.16], [9.43, 9.69, 16.17], [10.75, 11.75, 17.37], [10.75, 9.33, 18.49], [9.4, 11.34, 19.66], [9.41, 8.91, 20.8], [10.75, 10.94, 21.95], [9.4, 12.96, 23.1], [9.4, 10.54, 24.24], [10.75, 12.56, 25.42], [1.34, 3.34, 13.41]], "top_of_the_easiest_route_A": [[1.34, 3.24, 0.0], [2.69, 1.21, 1.27], [2.69, 1.21, 26.48], [2.69, 7.7, 0.0], [4.03, 5.67, 1.27], [4.03, 5.67, 26.48], [4.03, 12.15, 0.0], [5.38, 10.12, 1.27], [5.38, 10.12, 26.48], [5.38, 7.7, 0.0], [6.72, 5.67, 1.27], [6.72, 5.67, 26.48], [6.72, 12.15, 0.0], [8.06, 10.12, 1.27], [8.06, 10.12, 26.48], [8.06, 7.7, 0.0], [9.41, 5.67, 1.27], [9.41, 5.67, 26.48], [9.41, 12.15, 0.0], [10.75, 10.12, 1.27], [10.75, 10.12, 26.48], [2.68, 3.65, 2.33], [1.34, 1.62, 3.51], [1.33, 4.04, 4.65], [2.67, 2.02, 5.79], [1.32, -0.01, 6.94], [1.33, 2.42, 8.11], [2.66, 0.4, 9.23], [2.66, 2.82, 10.4], [1.32, 0.76, 11.54], [2.75, 1.08, 13.84], [1.38, 0.91, 16.14], [2.73, 2.86, 17.47], [2.71, 0.44, 18.53], [1.36, 2.45, 19.67], [1.36, 0.02, 20.81], [2.7, 2.04, 21.97], [1.35, 4.07, 23.1], [1.35, 1.64, 24.24], [2.69, 3.65, 25.42], [4.02, 8.1, 2.33], [2.68, 6.08, 3.51], [2.67, 8.5, 4.65], [4.01, 6.47, 5.79], [2.67, 4.44, 6.94], [2.66, 6.87, 8.08], [4.0, 4.84, 9.25], [4.0, 7.28, 10.35], [2.67, 5.24, 11.57], [2.65, 7.66, 12.6], [4.01, 5.65, 13.9], [2.72, 7.74, 15.16], [2.74, 5.38, 16.3], [4.08, 7.35, 17.4], [4.08, 4.9, 18.52], [2.71, 6.92, 19.67], [2.7, 4.48, 20.82], [4.05, 6.5, 21.96], [2.7, 8.52, 23.11], [2.69, 6.09, 24.24], [4.04, 8.11, 25.42], [5.37, 12.56, 2.33], [4.02, 10.54, 3.51], [4.02, 12.96, 4.65], [5.35, 10.93, 5.79], [4.01, 8.9, 6.94], [4.02, 11.33, 8.07], [5.34, 9.3, 9.24], [5.32, 11.74, 10.4], [4.0, 9.72, 11.56], [3.98, 12.13, 12.8], [5.39, 10.14, 13.88], [2.24, 12.24, 15.03], [4.04, 9.82, 16.18], [5.38, 11.78, 17.36], [5.4, 9.36, 18.52], [4.06, 11.37, 19.68], [4.05, 8.93, 20.82], [5.39, 10.95, 21.96], [4.04, 12.98, 23.1], [4.04, 10.55, 24.24], [5.38, 12.57, 25.42], [6.71, 8.1, 2.33], [5.37, 6.08, 3.51], [5.36, 8.5, 4.64], [6.7, 6.47, 5.79], [5.35, 4.45, 6.94], [5.34, 6.87, 8.08], [6.68, 4.85, 9.24], [6.67, 7.27, 10.36], [5.33, 5.24, 11.58], [5.3, 7.68, 12.61], [6.67, 5.64, 13.9], [5.4, 7.73, 15.14], [5.38, 5.27, 16.2], [6.75, 7.31, 17.38], [6.75, 4.87, 18.51], [5.4, 6.91, 19.67], [5.4, 4.48, 20.82], [6.74, 6.5, 21.95], [5.39, 8.52, 23.1], [5.38, 6.09, 24.24], [6.72, 8.11, 25.42], [8.06, 12.56, 2.33], [6.7, 10.54, 3.51], [6.71, 12.96, 4.64], [8.04, 10.93, 5.8], [6.7, 8.9, 6.94], [6.69, 11.33, 8.09], [8.03, 9.3, 9.23], [8.01, 11.76, 10.35], [6.68, 9.71, 11.55], [6.7, 12.14, 12.63], [8.07, 10.1, 13.89], [6.7, 12.17, 15.15], [6.73, 9.75, 16.2], [8.09, 11.75, 17.37], [8.08, 9.33, 18.51], [6.74, 11.37, 19.66], [6.74, 8.94, 20.82], [8.07, 10.96, 21.95], [6.73, 12.98, 23.1], [6.73, 10.55, 24.25], [8.07, 12.57, 25.42], [9.4, 8.1, 2.33], [8.06, 6.08, 3.51], [8.05, 8.5, 4.65], [9.39, 6.47, 5.8], [8.04, 4.44, 6.94], [8.02, 6.87, 8.06], [9.38, 4.85, 9.23], [9.37, 7.27, 10.36], [8.04, 5.25, 11.54], [7.96, 7.67, 12.61], [9.31, 5.59, 13.86], [8.11, 7.71, 15.14], [8.09, 5.29, 16.2], [9.46, 7.32, 17.36], [9.43, 4.88, 18.5], [8.09, 6.91, 19.66], [8.09, 4.48, 20.81], [9.42, 6.5, 21.95], [8.07, 8.52, 23.1], [8.07, 6.09, 24.24], [9.41, 8.11, 25.42], [10.74, 12.56, 2.33], [9.4, 10.54, 3.51], [9.39, 12.96, 4.65], [10.73, 10.93, 5.79], [9.39, 8.9, 6.94], [9.38, 11.33, 8.08], [10.72, 9.3, 9.25], [10.72, 11.69, 10.36], [9.36, 9.72, 11.54], [9.37, 12.13, 12.6], [10.76, 10.18, 13.91], [9.42, 12.17, 15.16], [9.46, 9.7, 16.19], [10.78, 11.79, 17.38], [10.76, 9.35, 18.52], [9.42, 11.37, 19.66], [9.42, 8.94, 20.81], [10.76, 10.95, 21.96], [9.42, 12.98, 23.1], [9.41, 10.55, 24.24], [10.75, 12.56, 25.42], [1.21, 3.2, 12.76]]}, "run_times": ["search for forms and paths on the learned potential PET-MAD, 16 runs (107 to 168 atoms): 1 to 4,064 s each on 8 vCPUs (AMD EPYC, Intel Xeon).", "search for forms and paths on the learned potential PET-MAD, 2 runs (167 to 169 atoms): 1,385 to 7,758 s each on 16 vCPUs (AMD EPYC).", "force constants on the learned potential PET-MAD, from which DFT's optimiser starts, 14 runs (167 to 168 atoms): 57 to 287 s each on 8 vCPUs (AMD EPYC, Intel Xeon).", "r²SCAN relaxations of forms, paths and saddles in the DFT code, 16 runs (167 to 168 atoms): 10 to 109 s each on one H100.", "r²SCAN single point, with a search for lower electronic states, in the DFT code, 20 runs (107 to 168 atoms): 33 to 109 s each on one H100.", "PBEsol stresses of the perfect crystal, for its lattice, in the DFT code (1 atoms): 6 s on 16 vCPUs (AMD EPYC).", "PBEsol single point, with a search for lower electronic states, in the DFT code, 6 runs (167 to 168 atoms): 30 to 37 s each on one H100.", "RPBE stresses of the perfect crystal, for its lattice, in the DFT code (1 atoms): 5 s on 16 vCPUs (AMD EPYC).", "RPBE single point, with a search for lower electronic states, in the DFT code, 5 runs (167 to 168 atoms): 35 to 49 s each on one H100.", "r²SCAN single point, with a search for lower electronic states, in the DFT code, 2 runs (108 to 168 atoms): 39 to 84 s each on one H200.", "RPBE single point, with a search for lower electronic states, in the DFT code (168 atoms): 39 s on one H200.", "r²SCAN relaxations of forms, paths and saddles in the DFT code, 7 runs (107 to 108 atoms): 156 to 520 s each on 8 vCPUs (AMD EPYC 9755, Intel Xeon 6975P-C).", "PBEsol single point, with a search for lower electronic states, in the DFT code, 5 runs (107 to 108 atoms): 139 to 475 s each on 8 vCPUs (AMD EPYC, Intel Xeon, Intel Xeon 6975P-C).", "RPBE single point, with a search for lower electronic states, in the DFT code, 5 runs (107 to 108 atoms): 228 to 773 s each on 8 vCPUs (AMD EPYC, AMD EPYC 9755, Intel Xeon)."]}